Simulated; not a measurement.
{"reaction": "RuCl4 + HCl → RuHCl5", "what": "Oxidative addition in the gas: the metal inserts into the Cl–H bond of HCl.", "about": "One reaction of two uncharged molecules in the gas. The first is a precursor for atomic layer or chemical vapour deposition, a fragment of one or the product of its earlier exchanges, and the other a co-reactant, etchant, by-product or radical that it may meet. Such reactions run where doses overlap, and are only analogues of those on a surface. The reaction was listed by rule, so the same pair may react faster in another way, and its molecules may never have been made. Each is taken as a monomer, though some, such as BH3 and many of Al's, dimerise. Formulas show which atoms are joined, and no multiple bonds.", "method": {"program": "PySCF 2.15.1, in Gaussian basis sets with density fitting. Elements beyond Kr have scalar-relativistic core potentials, and lighter ones no relativity.", "search": "The learned potential OrbMol-v2 searched each molecule's shapes, conformers and spins. It sought the path from random guesses with the bonds half made, and by drawing the free molecules together, and followed each saddle down on both sides. Isomers of one complex are taken to interconvert freely.", "structures": "The lowest few forms of each molecule and the lowest path's saddles were relaxed in ωB97X-D3(BJ), in def2-TZVP with def2-SVP on C and H. So were that path's intermediates, and the reactants' complex and the deepest one where the potential binds them by over 34 kJ/mol, in one whole spin. That functional also gave the harmonic vibrations (by finite differences), the dipoles, the Mayer bond orders and the Hirshfeld charges, whose free atoms are spherical, spin-restricted Hartree–Fock ones.", "energies": "Single points on those structures in def2-TZVPD, with no counterpoise correction. ωB97M-V is the main method, and each molecule has the spin that is lowest in it. Open shells are unrestricted, and so is a singlet saddle, pair's complex or molecule with a partly filled d shell, where ωB97X-D3(BJ) finds that lower. Those states were tested for stability only in that functional, from which the others start. The d⁰ molecules of Cr, Ru and Os were tested too, unless a doubt says otherwise, but are taken as open shells only where all four functionals prefer that by 8 kJ/mol or more, since exact exchange favours it. Other singlet molecules are restricted and untested. r²SCAN has no exact exchange, and usually puts barriers too low. Spin–orbit coupling is left out, but for the levels of free O, OH and halogen atoms, which are from separate first-order PBE0 runs in our DFT code.", "thermal_terms": "Ideal gases at 1 bar, of rigid rotors with unscaled harmonic vibrations, each in one conformer. The entropy of modes under about 100 cm⁻¹ is damped by Grimme's formula. All the methods share these terms."}, "known_errors": ["Against measurements on small molecules, ωB97M-V missed three of our five marks. Its reaction enthalpies are off by 7 kJ/mol on average (8%) in 27 cases with no transition metal, which passed, and by 20 (24%) in 14 with one, which missed. Its 16 rates of abstraction are off threefold on average, which passed. Its 12 other rates are off twentyfold, and their changes between like cases by 106%, which missed. The worst are its only two of transition metals: Ti(NMe2)4 with NH3 is ten million times too slow, for no known reason, and Fe(CO)4 with H2, which changes spin, 20,000 times too fast. Its 20 activation energies are off by 7 kJ/mol (42%), which missed. In that order CCSD(T), which lacks that Ti case, is off by 6%, 16%, elevenfold, eightfold and 21%. Four more cases have no calculated rate. Nearly all the rates are of silanes and germanes, and none is of Mo, W, Ru, Rh or Ir, nor of an exchange between centres, a silylation, an addition to an oxo or a transfer of O.", "In 47 random cases with a rate, most of them small, a separate search from other random starts gave one over ten times higher in 1 (2%), by 300,000 times, and over ten times lower in 2.", "DFT refines only the potential's lowest saddle for a stage, unless that fails. "], "molecules": {"RuCl4": {"spin": "singlet", "other_spins_over_it_kJ_mol": {"quintet": {"ωB97M-V": 25.2, "PW6B95-D3(BJ)": 20.9, "PBE0-D3(BJ)": 6.1, "r²SCAN-D4": -11.8}, "triplet": {"ωB97M-V": 33.0, "PW6B95-D3(BJ)": 28.4, "PBE0-D3(BJ)": 22.0, "r²SCAN-D4": 18.0}}, "charges_e": ["Ru +0.51"], "dipole_D": 0.01, "symmetry_number": 12}, "HCl": {"spin": "singlet", "reacting_bonds": ["Cl–H 1.28 Å, order 0.99"], "charges_e": ["Cl -0.13"], "dipole_D": 1.26, "symmetry_number": 1}, "RuHCl5": {"search": "This form is from a further search, which started from a minimum that was met in seeking a path to it. It's 26 kJ/mol under the first search's in ωB97M-V, from which the path was sought.", "spin": "triplet", "reacting_bonds": ["Ru–Cl 2.19 Å, order 1.11", "Ru–H 1.56 Å, order 0.87"], "charges_e": ["Ru +0.52"], "dipole_D": 0.42, "symmetry_number": 1}}, "the_parted_bond_in_the_product": "Cl–H 2.73 Å, order 0.03", "reaction_enthalpy_at_298_K_kJ_mol": {"ωB97M-V": 212.1, "PW6B95-D3(BJ)": 187.0, "PBE0-D3(BJ)": 171.7, "r²SCAN-D4": 131.6, "range": "80.5 kJ/mol, 46% of their mean size", "signs": "agree"}, "of_which_zero_point_kJ_mol": 6.0, "reaction_entropy_at_298_K_J_mol_K": -122.7, "ωB97M-V_reaction_free_energy_at_1_bar_kJ_mol": {"100 °C": 257.6, "200 °C": 269.4, "300 °C": 280.8, "400 °C": 292.1}, "paths": [{"whole_spin": "singlet", "tries": 240, "path": "None was found, which doesn't show that the reaction is slow."}, {"whole_spin": "triplet", "tries": 216, "path": "The lowest found, which DFT didn't confirm whole, so it has no rate. A lower one may exist.", "another_search": "Those tries were in two searches, of which the other found no path.", "stages": [{"no_saddle_in_DFT": "The potential has one between the reactants' complex and the product. DFT converged one from it, but its descents didn't reach those minima.", "electronic_energy_of_the_potentials_saddle_over_the_free_reactants_kJ_mol": {"ωB97M-V": 220.2, "PW6B95-D3(BJ)": 191.4, "PBE0-D3(BJ)": 175.9, "r²SCAN-D4": 130.3, "range": "89.9 kJ/mol, 50% of their mean size", "signs": "agree"}}]}], "doubts": ["Some of these results are doubtful; see the notes after them."], "notes_on_the_results": {"doubts": ["RuCl4 is lower as a quintet in r²SCAN-D4 (12 kJ/mol), but every method's values are for the singlet.", "RuHCl5 mixes spins (⟨S²⟩ is 2.92 in ωB97M-V, for 2), so one determinant describes it poorly, and nothing was projected out.", "In ωB97X-D3(BJ) RuHCl5 has a singlet form at least 241 kJ/mol lower, in which a new Cl–H bond has formed and a ligand has left the Ru, so it may not last.", "On the potential the triplet saddle's descent towards the products stops in a strained form, about 22 kJ/mol over them. The way between the two wasn't sought, so the barrier may be higher."]}, "run_times": ["search over shapes, conformers and spins, with the learned potential OrbMol-v2, 3 runs (2 to 7 atoms): 10 to 37 s each on 4 vCPUs (AMD EPYC).", "ωB97X-D3(BJ) relaxations and vibrations, and single points in four functionals, in PySCF, 3 runs (5 to 7 atoms): 3,400 to 8,417 s each on 16 vCPUs (AMD EPYC).", "ωB97X-D3(BJ) relaxations and vibrations, and single points in four functionals, in PySCF (2 atoms): 8 s on 4 vCPUs (AMD EPYC).", "search for a reaction's path, with the learned potential OrbMol-v2, 4 runs (7 atoms): 103 to 232 s each on 16 vCPUs (AMD EPYC, Intel Xeon).", "ωB97X-D3(BJ) saddle search and vibrations, and single points in four functionals, in PySCF (7 atoms): 4,377 s on 8 vCPUs (Intel Xeon)."]}